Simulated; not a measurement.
{"material": "amorphous Si₆₇Al₃₃ oxynitride with 32% N", "family": "silicate, aluminate and oxynitride glasses", "design": {"Al": 33, "Mg": 0, "Sr": 0, "La": 0, "Y": 0, "Sc": 0, "Ta": 0, "Ti": 0, "nitrogen": 32}, "nominal_atomic_percent": {"Si": 25.95, "Al": 12.78, "O": 41.66, "N": 19.61}, "method": "One small cell of this glass, which a learned potential quenched from the melt. r²SCAN in the DFT code relaxed the atoms without spin, in a cell whose volume the potential had set, and HSE06 was run on the result. A gap lies between a cell's highest filled and lowest empty levels at Γ, so tail and defect states count. The formation energy is from the elements' crystals and O₂ and N₂ molecules, with no correction. The quench is many orders of magnitude faster than any real melt's, and the glass has no hydrogen or pores, so a deposited film may be denser or lighter. This composition may crystallise, unmix or lose nitrogen when it is really melted.", "check_against_measurements": "None of these values has been checked against measurements.", "atoms_in_the_cell": {"Al": 11, "N": 15, "O": 34, "Si": 20}, "shows_crystalline_order": false, "formation_energy_ev_per_atom": -2.365, "r2scan_gap_ev": 3.951, "hse06_gap_ev": 4.9, "relaxation": {"converged": true, "steps": 4, "energy_change_ev": -0.092, "largest_force_left_ev_per_angstrom": 0.06}, "structure_from_the_learned_potential": {"cubic_cell_side_angstrom": 9.944, "positions_angstrom": {"Al": [[3.829, 5.959, 6.215], [2.599, 7.432, 4.35], [3.94, 0.982, 1.786], [1.392, 5.332, 0.511], [0.517, 3.195, 5.7], [4.588, 5.093, 1.133], [6.538, 7.304, 0.222], [0.713, 8.248, 9.17], [8.872, 9.25, 1.572], [3.248, 4.571, 3.264], [3.292, 7.724, 0.989]], "N": [[7.57, 3.086, 2.411], [7.044, 4.676, 4.632], [9.601, 5.115, 1.337], [5.272, 4.305, 9.581], [2.521, 8.06, 2.636], [6.413, 8.737, 9.088], [7.648, 0.764, 4.211], [7.722, 0.652, 1.341], [8.944, 7.935, 8.382], [5.829, 1.457, 9.29], [4.939, 4.335, 2.758], [9.826, 9.423, 3.129], [8.395, 2.987, 9.738], [2.249, 0.833, 2.511], [7.187, 3.809, 7.481]], "O": [[0.572, 9.157, 0.788], [8.728, 6.576, 3.621], [3.184, 5.758, 4.568], [1.47, 8.982, 7.84], [6.017, 2.287, 5.669], [5.319, 4.986, 6.664], [5.132, 9.901, 5.235], [8.442, 0.56, 8.781], [3.058, 5.534, 7.667], [3.753, 2.374, 0.779], [5.426, 1.164, 2.691], [0.314, 1.857, 4.38], [4.067, 9.458, 0.51], [1.588, 4.106, 9.225], [2.548, 9.893, 5.724], [9.317, 5.147, 8.279], [3.697, 2.857, 8.123], [4.875, 6.865, 0.789], [2.124, 3.35, 3.623], [1.263, 7.673, 5.427], [1.837, 7.055, 0.009], [8.116, 7.623, 1.231], [2.005, 3.532, 6.454], [9.755, 4.619, 5.027], [0.252, 2.537, 1.83], [7.202, 9.773, 6.692], [2.822, 5.246, 1.603], [7.028, 5.595, 1.952], [8.146, 6.444, 6.249], [4.254, 9.666, 7.765], [9.765, 9.809, 5.877], [3.946, 7.712, 5.833], [9.499, 2.684, 7.069], [6.951, 6.171, 8.699]], "Si": [[6.555, 4.34, 2.992], [8.465, 6.443, 7.833], [1.215, 9.052, 6.269], [4.636, 2.711, 9.437], [6.449, 3.809, 5.957], [1.398, 9.32, 2.357], [8.945, 3.473, 1.355], [4.001, 9.334, 6.21], [7.539, 1.462, 9.795], [9.324, 0.416, 4.419], [6.074, 4.82, 8.24], [6.529, 0.714, 5.504], [5.119, 9.802, 9.14], [7.767, 9.192, 8.123], [8.753, 3.574, 8.158], [8.547, 6.217, 2.053], [8.505, 5.582, 4.901], [2.514, 4.001, 7.898], [7.028, 1.428, 2.679], [1.31, 2.147, 2.988]]}}, "structure_relaxed_by_dft": {"cubic_cell_side_angstrom": 9.944, "positions_angstrom": {"Al": [[3.817, 5.957, 6.212], [2.569, 7.424, 4.343], [3.935, 1.002, 1.792], [1.392, 5.319, 0.486], [0.528, 3.2, 5.7], [4.584, 5.077, 1.126], [6.543, 7.296, 0.223], [0.714, 8.258, 9.172], [8.882, 9.268, 1.585], [3.231, 4.58, 3.247], [3.283, 7.687, 0.995]], "N": [[7.554, 3.083, 2.405], [7.066, 4.671, 4.617], [9.608, 5.112, 1.334], [5.272, 4.29, 9.582], [2.5, 8.045, 2.627], [6.414, 8.741, 9.111], [7.645, 0.775, 4.221], [7.717, 0.65, 1.351], [8.941, 7.928, 8.385], [5.821, 1.443, 9.313], [4.927, 4.332, 2.755], [9.831, 9.423, 3.144], [8.387, 2.98, 9.735], [2.25, 0.836, 2.529], [7.22, 3.847, 7.472]], "O": [[0.573, 9.154, 0.795], [8.76, 6.572, 3.617], [3.161, 5.754, 4.565], [1.48, 8.958, 7.831], [6.035, 2.3, 5.698], [5.32, 4.968, 6.649], [5.124, 9.917, 5.241], [8.457, 0.556, 8.801], [3.085, 5.525, 7.685], [3.743, 2.393, 0.777], [5.425, 1.19, 2.685], [0.306, 1.865, 4.367], [4.057, 9.452, 0.515], [1.62, 4.091, 9.219], [2.545, 9.878, 5.715], [9.332, 5.151, 8.267], [3.708, 2.835, 8.109], [4.883, 6.852, 0.787], [2.093, 3.372, 3.587], [1.237, 7.675, 5.419], [1.832, 7.045, 9.926], [8.125, 7.622, 1.242], [2.014, 3.556, 6.439], [9.754, 4.629, 5.056], [0.245, 2.528, 1.811], [7.182, 9.79, 6.725], [2.829, 5.27, 1.583], [7.03, 5.596, 1.959], [8.163, 6.469, 6.241], [4.26, 9.637, 7.773], [9.772, 9.829, 5.888], [3.926, 7.712, 5.827], [9.529, 2.684, 7.083], [6.934, 6.176, 8.684]], "Si": [[6.547, 4.345, 2.988], [8.464, 6.433, 7.825], [1.21, 9.051, 6.265], [4.628, 2.703, 9.431], [6.475, 3.826, 5.954], [1.404, 9.328, 2.366], [8.938, 3.466, 1.353], [3.99, 9.33, 6.214], [7.533, 1.456, 9.802], [9.319, 0.422, 4.429], [6.068, 4.81, 8.236], [6.526, 0.725, 5.518], [5.108, 9.797, 9.152], [7.769, 9.198, 8.141], [8.772, 3.568, 8.16], [8.547, 6.212, 2.055], [8.517, 5.591, 4.903], [2.535, 3.989, 7.887], [7.021, 1.428, 2.683], [1.295, 2.149, 2.977]]}}, "run_times": ["a learned potential's quench at 7 K/ps in LAMMPS, 4 melts to a run, 4 runs (400 to 403 atoms): 4,763 to 5,131 s each on 4 vCPUs (AMD EPYC).", "a learned potential's quench of 6 small cells in LAMMPS (80 atoms): 261 s on 4 vCPUs (AMD EPYC).", "r²SCAN relaxation, 6 runs (80 atoms): 17 to 33 s each on 16 vCPUs (AMD EPYC, Intel Xeon).", "r²SCAN single point, 6 runs (80 atoms): 5 to 10 s each on 16 vCPUs (AMD EPYC).", "HSE06 single point, 6 runs (80 atoms): 11 to 16 s each on 16 vCPUs (AMD EPYC)."]}